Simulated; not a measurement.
{"subject": "Diffusion of F along the Σ5 (001) twist boundary of Mo (bcc)", "series": ["Solutes and the host's own atoms diffusing along the Σ5 (001) twist boundary of Mo (bcc), in which the moving element changes", "Diffusion of F along grain boundaries of Mo (bcc), in which the boundary changes", "Diffusion of F along the Σ5 (001) twist boundary of metals, in which the host changes"], "method": "Plane-wave PAW r²SCAN, at a cutoff of 570 eV, with no spin–orbit coupling, zero-point energy, tunnelling or entropy. The periodic cell has 164 sites and one defect, 10.0 Å from its images. Its size is fixed, as are the atoms at its second boundary, 13.1 Å away. The perfect crystal's cell has 128 sites, and meshes that are about as dense. A learned potential proposed the defect's forms and the hops between them, some of several atoms at once, within about 4.5 Å of the boundary. An optimiser of ours then relaxed on r²SCAN's forces the forms that might be lowest, and the forms and saddles of the lowest routes, aiming at 0.03 eV/Å, on 4 k-points and with a Gaussian smearing of 0.25 eV. Those runs had no spin. Hops in which atoms pass from site to site in a ring round the cell were left out. Each relaxed hop was traced from end to end, in steps that move no atom by more than about 1 Å, so a short one may have no points but its ends and its top. No frequencies were calculated. Each energy is a single point on 22 k-points, with a search for lower electronic states, extrapolated from a smearing of 0.15 eV. There the program solves a few k-points and interpolates to the rest, and the search's trials take a coarser mesh. The other methods are such single points on r²SCAN's deciding structures, on 22 k-points, scaled to their own volume of Mo: PBEsol (510 eV, lengths × 0.9932) and RPBE (510 eV, lengths × 1.008). Lengths, charges and moments are r²SCAN's. A route is a chain of hops that carries F on without end, at least partly along the named direction, and its migration barrier is its highest point over that defect's lowest form. A guest and its vacancy or extra atom travel together, within about half the cell's width, so routes on which they part are left out. Each activation energy counts from the lowest state in its own cell, so where the boundary binds the mover it can have a higher one than the crystal and still carry more. An activation energy adds the cost of forming that defect from the lowest state of F in the same cell, with the host's atoms taken from or given to the perfect crystal.", "known_errors": "In random cases without a gap, a second search, twice as hard and on another potential, changed the easiest direction's value by 0.03 eV on average (2% of the mean value), and by over 0.1 eV in 4 of 32, and the other direction's by 0.02 eV on average (1% of the mean value), and by over 0.1 eV in 3 of 32. In tests, mostly of metals' grain boundaries, a new search in a cell of about twice the area changed the easiest direction's value by 0.15 eV on average (8% of the mean value), and by over 0.1 eV in 7 of 12, and the other direction's by 0.13 eV on average (6% of the mean value), and by over 0.1 eV in 3 of 11. One ordered boundary or interface at 0 K isn't a real one, which is more disordered and has many routes.", "lab_check": "This sort missed its lab check, of activation energies in metals. Differences between guests in one metal were off by 0.41 eV, or 148% of their measured size. Differences between metals' self-diffusion were off by 0.50 eV, or 54% of their measured size. Most guests' measurements are of the triple product, which includes segregation, and were compared with the route's top over the guest in the perfect crystal. The median of three of our higher-energy boundaries stood for a polycrystal. Each was taken in its easiest direction, though a real polycrystal needs the harder ones too.", "clean_boundary": {"method": "r²SCAN", "crystal": "bcc", "sigma": 5, "disorientation_deg": 36.87, "energy_J_m2": 2.285, "excess_volume_A": 0.18, "work_of_separation_J_m2": 4.71, "roomiest_hole_radius_A": 2.09, "roomiest_hole_radius_in_the_bulk_A": 1.76, "repeat_in_coincidence_cells": 1, "found_by": "A search of 1,030 trials on interatomic potentials, ranked by the learned PET-MAD, varied the grains' slide, the boundary's number of atoms and its repeat, at the crystal's composition. r²SCAN relaxed the lowest candidates, and this is the lowest of those that ended soundly, or the simplest that ties with it. Another form lies within 3% of its energy."}, "in_the_perfect_crystal": [{"defect": "F on a site", "searched": {"PET-MAD": {"starts": 5, "forms": 1}, "r²SCAN": {"forms": 1}}, "forms": [{"form": "A", "F": {"neighbours_A": {"Mo": [2.16, 2.32, 2.32, 2.33, 2.33]}, "next_atom_beyond_those_A": 3.35, "Voronoi_volume_A3": 14.7, "from_the_nearest_Mo_site_A": 1.08, "Bader_charge_e": -0.79}, "over_the_lowest_form_eV": {"r²SCAN": 0.0}}], "lowest_form_over_the_lowest_state_of_F_here_eV": {"r²SCAN": 0.0, "PBEsol": 0.0, "RPBE": 0.0}}, {"defect": "F in place of Mo, with one Mo vacancy", "not_calculated": "The learned potential put this defect's forms, and any routes that it found, over 1 eV above another's."}, {"defect": "F as an interstitial", "searched": {"PET-MAD": {"starts": 18, "forms": 1, "paths": 12}, "r²SCAN": {"forms": 1, "paths": 4}}, "forms": [{"form": "A", "F": {"neighbours_A": {"Mo": [2.03, 2.03, 2.03, 2.04]}, "next_atom_beyond_those_A": 2.9, "Voronoi_volume_A3": 11.0, "Bader_charge_e": -0.82}, "over_the_lowest_form_eV": {"r²SCAN": 0.0}}], "lowest_form_over_the_lowest_state_of_F_here_eV": {"r²SCAN": 0.35, "PBEsol": 0.41, "RPBE": 0.51}, "main_hops": [{"hop": 1, "between_forms": ["A", "A"], "atoms_that_move_A": [["F", 1.58]], "F_at_the_top": {"neighbours_A": {"Mo": [1.99, 1.99, 2.07, 2.35, 2.36]}, "next_atom_beyond_those_A": 2.78, "Voronoi_volume_A3": 11.0, "Bader_charge_e": -0.83}, "top_over_its_two_ends_eV": {"r²SCAN": [0.22, 0.22]}, "top_over_the_lowest_form_eV": {"r²SCAN": 0.22}}], "lowest_route_in_any_direction": {"hops_in_a_repeat": 2, "repeat_A": 3.15, "highest_hop": 1, "migration_barrier_eV": {"r²SCAN": 0.22, "PBEsol": 0.24, "RPBE": 0.21}}}], "at_the_boundary": [{"defect": "F on a site", "searched": {"PET-OMAD": {"starts": 30, "forms": 16}, "r²SCAN": {"forms": 5}}, "forms": [{"form": "A", "F": {"height_A": 0.2, "neighbours_A": {"Mo": [2.22, 2.27, 2.28, 2.35, 2.42]}, "next_atom_beyond_those_A": 3.13, "Voronoi_volume_A3": 14.9, "from_the_nearest_Mo_site_A": 1.05, "Bader_charge_e": -0.81}, "over_the_lowest_form_eV": {"r²SCAN": 0.0}}, {"form": "B", "F": {"height_A": 0.35, "neighbours_A": {"Mo": [2.09, 2.3, 2.34, 2.52]}, "next_atom_beyond_those_A": 2.85, "Voronoi_volume_A3": 15.1, "from_the_nearest_Mo_site_A": 0.66, "Bader_charge_e": -0.8}, "over_the_lowest_form_eV": {"r²SCAN": 0.06}}, {"form": "C", "F": {"height_A": 1.44, "neighbours_A": {"Mo": [2.21, 2.3, 2.33, 2.33]}, "next_atom_beyond_those_A": 2.92, "Voronoi_volume_A3": 15.5, "from_the_nearest_Mo_site_A": 1.03, "Bader_charge_e": -0.81}, "over_the_lowest_form_eV": {"r²SCAN": 0.11}}]}, {"defect": "F in place of Mo, with one Mo vacancy", "not_calculated": "The learned potential put this defect's forms, and any routes that it found, over 1 eV above another's."}, {"defect": "F as an interstitial", "searched": {"PET-OMAD": {"starts": 159, "forms": 47, "paths": 135}, "r²SCAN": {"forms": 3, "paths": 4}}, "forms": [{"form": "A", "F": {"height_A": 0.36, "neighbours_A": {"Mo": [2.28, 2.29, 2.29, 2.37, 2.38, 2.51, 2.51]}, "next_atom_beyond_those_A": 3.49, "Voronoi_volume_A3": 12.5, "Bader_charge_e": -0.83}, "over_the_lowest_form_eV": {"r²SCAN": 0.0}}, {"form": "B", "F": {"height_A": 0.72, "neighbours_A": {"Mo": [2.08, 2.14, 2.14, 2.18]}, "next_atom_beyond_those_A": 2.91, "Voronoi_volume_A3": 13.5, "Bader_charge_e": -0.82}, "over_the_lowest_form_eV": {"r²SCAN": 0.34}}, {"form": "C", "F": {"height_A": 0.72, "neighbours_A": {"Mo": [2.08, 2.14, 2.14, 2.18]}, "next_atom_beyond_those_A": 2.9, "Voronoi_volume_A3": 13.5, "Bader_charge_e": -0.82}, "over_the_lowest_form_eV": {"r²SCAN": 0.37}}], "lowest_form_over_the_lowest_state_of_F_here_eV": {"r²SCAN": 0.0, "PBEsol": 0.0, "RPBE": 0.0}, "main_hops": [{"hop": 1, "between_forms": ["B", "B"], "atoms_that_move_A": [["F", 2.38], ["Mo", 1.2]], "F_at_the_top": {"height_A": 0.0, "neighbours_A": {"Mo": [2.12, 2.12, 2.14, 2.42, 2.43]}, "next_atom_beyond_those_A": 2.84, "Voronoi_volume_A3": 12.5, "Bader_charge_e": -0.83}, "top_over_its_two_ends_eV": {"r²SCAN": [0.23, 0.23]}, "top_over_the_lowest_form_eV": {"r²SCAN": 0.56}}, {"hop": 2, "between_forms": ["C", "C"], "atoms_that_move_A": [["F", 2.38], ["Mo", 1.18]], "F_at_the_top": {"height_A": 0.0, "neighbours_A": {"Mo": [2.11, 2.12, 2.14, 2.41, 2.43]}, "next_atom_beyond_those_A": 2.84, "Voronoi_volume_A3": 12.5, "Bader_charge_e": -0.83}, "top_over_its_two_ends_eV": {"r²SCAN": [0.22, 0.22]}, "top_over_the_lowest_form_eV": {"r²SCAN": 0.59}}, {"hop": 3, "between_forms": ["A", "B"], "atoms_that_move_A": [["F", 1.91]], "F_at_the_top": {"height_A": 0.75, "neighbours_A": {"Mo": [2.09, 2.1, 2.2, 2.37, 2.61]}, "next_atom_beyond_those_A": 2.9, "Voronoi_volume_A3": 12.7, "Bader_charge_e": -0.82}, "top_over_its_two_ends_eV": {"r²SCAN": [0.69, 0.35]}, "top_over_the_lowest_form_eV": {"r²SCAN": 0.69}}, {"hop": 4, "between_forms": ["A", "C"], "atoms_that_move_A": [["F", 1.92]], "F_at_the_top": {"height_A": 0.75, "neighbours_A": {"Mo": [2.09, 2.1, 2.2, 2.37, 2.61]}, "next_atom_beyond_those_A": 2.9, "Voronoi_volume_A3": 12.7, "Bader_charge_e": -0.82}, "top_over_its_two_ends_eV": {"r²SCAN": [0.7, 0.33]}, "top_over_the_lowest_form_eV": {"r²SCAN": 0.7}}], "lowest_route_along_[310]": {"hops_in_a_repeat": 6, "repeat_A": {"[310]": 4.98, "[-130]": 4.98}, "highest_hop": 4, "migration_barrier_eV": {"r²SCAN": 0.7, "PBEsol": 0.63, "RPBE": 0.61}}, "lowest_route_along_[-130]": {"hops_in_a_repeat": 6, "repeat_A": {"[310]": 4.98, "[-130]": 4.98}, "highest_hop": 4, "migration_barrier_eV": {"r²SCAN": 0.7, "PBEsol": 0.63, "RPBE": 0.61}}}], "result": {"in the perfect crystal": {"carried_in_r²SCAN_by": "F as an interstitial", "activation_energy_eV": {"r²SCAN": 0.57, "PBEsol": 0.65, "RPBE": 0.71}}, "along [310]": {"carried_in_r²SCAN_by": "F as an interstitial", "activation_energy_eV": {"r²SCAN": 0.7, "PBEsol": 0.63, "RPBE": 0.61}}, "along [-130]": {"carried_in_r²SCAN_by": "F as an interstitial", "activation_energy_eV": {"r²SCAN": 0.7, "PBEsol": 0.63, "RPBE": 0.61}}, "segregation_energy_eV_negative_if_bound": {"r²SCAN": -2.46, "PBEsol": -2.28, "RPBE": -2.14}, "easiest_top_over_the_lowest_state_in_the_perfect_crystal_eV": {"r²SCAN": -1.76, "PBEsol": -1.65, "RPBE": -1.53}, "easiest_direction_less_the_perfect_crystal_eV": {"r²SCAN": 0.13, "PBEsol": -0.02, "RPBE": -0.1}, "agreement": "The methods disagree on the sign. In RPBE the activation energy is lower along the boundary. In r²SCAN the activation energy is higher along the boundary. In PBEsol the difference is within 0.05 eV of zero. They span 0.23 eV, or 177% of the largest.", "with_the_segregation_energy_counted": {"about": "That difference plus the segregation energy is the change in the activation energy of the flux of F, while it's dilute and in equilibrium with the perfect crystal. A strongly bound one soon fills its sites, and then gains less.", "easiest_direction_less_the_perfect_crystal_eV": {"r²SCAN": -2.33, "PBEsol": -2.3, "RPBE": -2.25}, "agreement": "The methods agree on the sign. In r²SCAN, PBEsol and RPBE that flux has a lower activation energy along the boundary. They span 0.08 eV, or 3% of the largest."}, "log10_rates": {"about": "The common logarithm of (kT/h) exp(−E/kT), per second, with that activation energy as E. The prefactor is assumed, and entropies and correlation are left out, so it may be off by a few powers of ten.", "at_100_C": {"easiest direction": {"r²SCAN": 3.4, "PBEsol": 4.4, "RPBE": 4.7, "spread": 1.3}, "perfect crystal": {"r²SCAN": 5.2, "PBEsol": 4.1, "RPBE": 3.3, "spread": 1.9}}, "at_400_C": {"easiest direction": {"r²SCAN": 7.9, "PBEsol": 8.4, "RPBE": 8.6, "spread": 0.7}, "perfect crystal": {"r²SCAN": 8.9, "PBEsol": 8.3, "RPBE": 7.8, "spread": 1.1}}}}, "structures": {"of": "F as an interstitial, at the boundary, relaxed in r²SCAN", "cell_A": [[9.9636, 0.0, 0.0], [0.0, 9.9636, 0.0], [-1.9842, 1.9842, 26.1971]], "boundary_at_z_A": 13.1, "symbols": "Mo Mo Mo Mo Mo Mo Mo Mo Mo Mo Mo Mo Mo Mo Mo Mo Mo Mo Mo Mo Mo Mo Mo Mo Mo Mo Mo Mo Mo Mo Mo Mo Mo Mo Mo Mo Mo Mo Mo Mo Mo Mo Mo Mo Mo Mo Mo Mo Mo Mo Mo Mo Mo Mo Mo Mo Mo Mo Mo Mo Mo Mo Mo Mo Mo Mo Mo Mo Mo Mo Mo Mo Mo Mo Mo Mo Mo Mo Mo Mo Mo Mo Mo Mo Mo Mo Mo Mo Mo Mo Mo Mo Mo Mo Mo Mo Mo Mo Mo Mo Mo Mo Mo Mo Mo Mo Mo Mo Mo Mo Mo Mo Mo Mo Mo Mo Mo Mo Mo Mo Mo Mo Mo Mo Mo Mo Mo Mo Mo Mo Mo Mo Mo Mo Mo Mo Mo Mo Mo Mo Mo Mo Mo Mo Mo Mo Mo Mo Mo Mo Mo Mo Mo Mo Mo Mo Mo Mo Mo Mo Mo Mo Mo Mo F", "lowest_form_A": [[8.54, 0.08, 0.0], [5.4, 1.92, 0.0], [1.43, -0.25, 0.39], [2.55, 2.24, 0.39], [3.64, 0.35, 1.73], [5.33, -3.34, 1.73], [6.58, -0.43, 1.92], [7.37, 2.43, 1.92], [4.48, 3.49, 1.95], [4.99, 2.98, 24.25], [3.92, 5.87, 24.27], [6.05, 0.1, 24.27], [3.14, -1.15, 24.47], [1.84, 2.14, 24.47], [3.74, 1.05, 25.81], [1.25, -0.07, 25.81], [13.52, 5.06, 0.0], [10.38, 6.9, 0.0], [6.41, 4.73, 0.39], [7.53, 7.23, 0.39], [8.62, 5.33, 1.73], [10.31, 1.65, 1.73], [11.56, 4.55, 1.92], [12.35, 7.41, 1.92], [9.46, 8.47, 1.95], [9.97, 7.96, 24.25], [8.91, 10.85, 24.27], [11.03, 5.08, 24.27], [8.13, 3.83, 24.47], [6.83, 7.12, 24.47], [8.72, 6.03, 25.81], [6.23, 4.91, 25.81], [1.5, -0.46, 3.39], [2.48, 2.45, 3.4], [4.48, -1.5, 3.4], [5.46, 1.5, 3.41], [8.49, 0.49, 3.42], [5.48, -3.48, 4.94], [3.49, 0.49, 4.93], [7.47, 2.49, 4.98], [6.48, -0.5, 4.99], [4.49, 3.48, 4.99], [1.49, -0.5, 6.53], [4.49, -1.5, 6.53], [2.49, 2.49, 6.54], [5.48, 1.5, 6.54], [8.47, 0.49, 6.55], [0.5, 1.5, 8.08], [3.48, 0.5, 8.08], [2.49, -2.49, 8.09], [6.48, -0.49, 8.14], [4.49, 3.47, 8.14], [1.46, -0.5, 9.64], [4.51, -1.5, 9.65], [5.47, 1.49, 9.67], [2.5, 2.53, 9.69], [8.44, 0.46, 9.7], [0.49, 1.51, 11.14], [2.56, -2.51, 11.08], [3.42, 0.51, 11.08], [4.66, 3.34, 11.38], [6.28, -0.37, 11.36], [2.43, 2.73, 12.7], [3.55, 5.23, 12.7], [1.01, 0.18, 13.36], [4.97, -2.17, 13.35], [6.7, 2.08, 13.5], [4.29, 1.01, 13.5], [6.13, -0.17, 14.84], [4.8, 3.17, 14.81], [1.93, 1.92, 15.04], [-0.98, 1.09, 15.06], [2.99, -1.0, 15.02], [6.92, 1.98, 16.5], [4.02, 0.98, 16.49], [2.99, 3.98, 16.55], [4.98, -1.98, 16.54], [1.0, -0.02, 16.55], [4.98, 2.99, 18.05], [5.99, -0.01, 18.06], [-0.99, 1.0, 18.11], [2.0, 1.98, 18.11], [2.99, -1.0, 18.1], [6.97, 1.99, 19.65], [2.99, 3.98, 19.66], [3.99, 0.99, 19.65], [4.98, -2.0, 19.67], [1.0, -0.01, 19.67], [4.98, 2.98, 21.2], [5.98, 0.0, 21.21], [3.99, 5.97, 21.22], [1.99, 1.99, 21.26], [3.0, -1.01, 21.26], [6.98, 2.01, 22.79], [3.0, 3.96, 22.79], [0.0, 2.98, 22.8], [3.95, 0.98, 22.8], [1.04, -0.0, 22.81], [6.48, 4.52, 3.39], [7.47, 7.43, 3.4], [9.46, 3.49, 3.4], [10.44, 6.48, 3.41], [13.47, 5.48, 3.41], [10.46, 1.5, 4.94], [8.47, 5.47, 4.94], [12.45, 7.47, 4.97], [11.46, 4.48, 4.98], [9.46, 8.47, 4.99], [6.48, 4.49, 6.53], [9.46, 3.48, 6.53], [7.48, 7.47, 6.54], [10.46, 6.47, 6.54], [13.45, 5.47, 6.55], [5.48, 6.47, 8.08], [8.46, 5.48, 8.09], [7.48, 2.49, 8.1], [11.45, 4.49, 8.14], [9.46, 8.46, 8.14], [6.46, 4.48, 9.65], [9.48, 3.48, 9.66], [10.48, 6.47, 9.67], [7.5, 7.51, 9.7], [13.44, 5.44, 9.69], [5.49, 6.46, 11.14], [7.56, 2.56, 11.16], [8.38, 5.4, 11.16], [9.66, 8.34, 11.36], [11.28, 4.62, 11.38], [7.48, 7.7, 12.67], [8.46, 10.23, 12.67], [6.46, 4.9, 13.07], [9.49, 3.07, 13.06], [11.66, 6.95, 13.49], [9.24, 5.89, 13.5], [11.14, 4.79, 14.8], [9.82, 8.14, 14.84], [6.96, 6.87, 15.06], [4.05, 6.04, 15.04], [7.98, 3.98, 15.06], [11.93, 6.98, 16.48], [9.02, 5.98, 16.51], [7.97, 8.96, 16.55], [9.95, 3.0, 16.54], [6.0, 4.96, 16.54], [9.96, 7.97, 18.06], [10.97, 4.98, 18.06], [3.99, 5.98, 18.1], [6.98, 6.96, 18.12], [7.97, 3.98, 18.12], [11.96, 6.97, 19.64], [7.97, 8.96, 19.66], [8.97, 5.97, 19.66], [9.97, 2.99, 19.66], [5.98, 4.97, 19.67], [9.97, 7.96, 21.2], [10.97, 4.98, 21.21], [8.97, 10.95, 21.22], [6.97, 6.97, 21.26], [7.98, 3.98, 21.26], [11.96, 6.99, 22.78], [7.98, 8.94, 22.79], [4.99, 7.96, 22.8], [8.93, 5.97, 22.8], [6.02, 4.98, 22.81], [2.98, -1.0, 12.74]], "top_of_the_easiest_route_A": [[8.54, 0.08, 0.0], [5.4, 1.92, 0.0], [1.43, -0.25, 0.39], [2.55, 2.24, 0.39], [3.64, 0.35, 1.73], [5.33, -3.34, 1.73], [6.58, -0.43, 1.92], [7.37, 2.43, 1.92], [4.48, 3.49, 1.95], [4.99, 2.98, 24.25], [3.92, 5.87, 24.27], [6.05, 0.1, 24.27], [3.14, -1.15, 24.47], [1.84, 2.14, 24.47], [3.74, 1.05, 25.81], [1.25, -0.07, 25.81], [13.52, 5.06, 0.0], [10.38, 6.9, 0.0], [6.41, 4.73, 0.39], [7.53, 7.23, 0.39], [8.62, 5.33, 1.73], [10.31, 1.65, 1.73], [11.56, 4.55, 1.92], [12.35, 7.41, 1.92], [9.46, 8.47, 1.95], [9.97, 7.96, 24.25], [8.91, 10.85, 24.27], [11.03, 5.08, 24.27], [8.13, 3.83, 24.47], [6.83, 7.12, 24.47], [8.72, 6.03, 25.81], [6.23, 4.91, 25.81], [1.5, -0.45, 3.39], [2.48, 2.46, 3.39], [4.48, -1.49, 3.4], [5.46, 1.5, 3.4], [8.49, 0.5, 3.41], [5.48, -3.47, 4.93], [3.49, 0.5, 4.92], [7.47, 2.5, 4.97], [6.48, -0.49, 4.97], [4.49, 3.5, 4.99], [1.49, -0.48, 6.53], [4.49, -1.48, 6.51], [2.48, 2.51, 6.53], [5.48, 1.51, 6.52], [8.48, 0.51, 6.54], [0.5, 1.52, 8.07], [3.48, 0.52, 8.05], [2.5, -2.47, 8.09], [6.49, -0.48, 8.09], [4.49, 3.5, 8.13], [1.48, -0.46, 9.66], [4.54, -1.49, 9.56], [5.49, 1.52, 9.63], [2.47, 2.59, 9.66], [8.44, 0.47, 9.7], [0.47, 1.54, 11.13], [2.69, -2.39, 11.16], [3.38, 0.61, 11.0], [4.69, 3.32, 11.38], [6.37, -0.39, 11.26], [2.39, 2.78, 12.68], [3.58, 5.2, 12.69], [1.15, 0.09, 13.27], [4.96, -2.33, 13.52], [6.69, 2.01, 13.48], [4.07, 0.98, 13.56], [6.09, -0.16, 14.88], [4.83, 3.09, 14.85], [1.91, 1.9, 15.05], [-0.97, 1.06, 15.04], [2.96, -1.06, 15.04], [6.93, 1.96, 16.51], [4.01, 0.95, 16.53], [2.98, 3.94, 16.55], [4.98, -2.02, 16.58], [0.99, -0.04, 16.54], [4.97, 2.96, 18.07], [5.98, -0.03, 18.08], [-1.0, 0.98, 18.1], [1.99, 1.96, 18.11], [2.99, -1.02, 18.11], [6.97, 1.97, 19.66], [2.99, 3.96, 19.67], [3.98, 0.97, 19.67], [4.98, -2.01, 19.68], [1.0, -0.02, 19.67], [4.98, 2.97, 21.21], [5.98, -0.01, 21.22], [3.98, 5.96, 21.23], [1.98, 1.98, 21.26], [3.0, -1.01, 21.26], [6.98, 2.0, 22.79], [2.99, 3.95, 22.8], [0.0, 2.98, 22.8], [3.95, 0.98, 22.8], [1.04, -0.01, 22.81], [6.48, 4.53, 3.39], [7.47, 7.44, 3.39], [9.47, 3.49, 3.4], [10.44, 6.48, 3.41], [13.47, 5.48, 3.41], [10.46, 1.52, 4.93], [8.47, 5.48, 4.94], [12.45, 7.48, 4.98], [11.46, 4.5, 4.98], [9.47, 8.48, 4.99], [6.48, 4.5, 6.52], [9.47, 3.51, 6.53], [7.48, 7.48, 6.53], [10.46, 6.49, 6.54], [13.45, 5.49, 6.54], [5.49, 6.48, 8.07], [8.47, 5.5, 8.09], [7.48, 2.51, 8.09], [11.46, 4.52, 8.14], [9.47, 8.48, 8.15], [6.47, 4.5, 9.65], [9.47, 3.51, 9.66], [10.49, 6.51, 9.67], [7.5, 7.53, 9.68], [13.45, 5.48, 9.71], [5.5, 6.45, 11.12], [7.56, 2.59, 11.17], [8.39, 5.41, 11.17], [9.71, 8.33, 11.4], [11.28, 4.7, 11.39], [7.5, 7.71, 12.66], [8.47, 10.22, 12.67], [6.44, 4.89, 13.1], [9.5, 3.05, 13.1], [11.75, 7.02, 13.48], [9.24, 5.89, 13.5], [11.11, 4.8, 14.84], [9.84, 8.09, 14.82], [6.97, 6.84, 15.07], [4.03, 5.96, 15.1], [7.96, 3.95, 15.06], [11.92, 6.95, 16.52], [9.02, 5.96, 16.52], [7.97, 8.94, 16.52], [9.95, 2.98, 16.52], [6.0, 4.93, 16.56], [9.95, 7.95, 18.06], [10.96, 4.96, 18.07], [3.98, 5.95, 18.12], [6.98, 6.94, 18.12], [7.97, 3.96, 18.12], [11.95, 6.96, 19.66], [7.97, 8.94, 19.66], [8.97, 5.96, 19.67], [9.96, 2.97, 19.66], [5.98, 4.96, 19.68], [9.96, 7.95, 21.21], [10.96, 4.97, 21.22], [8.97, 10.94, 21.22], [6.97, 6.96, 21.27], [7.98, 3.96, 21.26], [11.96, 6.98, 22.79], [7.98, 8.93, 22.79], [4.99, 7.96, 22.8], [8.93, 5.96, 22.81], [6.02, 4.97, 22.81], [4.04, -0.86, 12.35]]}, "run_times": ["search for forms and paths on the learned potential PET-OMAD, 6 runs (164 to 165 atoms): 2 to 190 s each on 8 vCPUs (AMD EPYC, Intel Xeon).", "search for forms and paths on the learned potential PET-OMAD, 2 runs (163 to 165 atoms): 624 to 4,254 s each on 16 vCPUs (AMD EPYC, Intel Xeon).", "force constants on the learned potential PET-OMAD, from which DFT's optimiser starts, 7 runs (164 to 165 atoms): 26 to 56 s each on 8 vCPUs (AMD EPYC, Intel Xeon).", "r²SCAN relaxations of forms, paths and saddles in the DFT code, 8 runs (164 to 165 atoms): 13 to 119 s each on one H100.", "r²SCAN single point, with a search for lower electronic states, in the DFT code, 10 runs (164 to 165 atoms): 59 to 86 s each on one H100.", "PBEsol stresses of the perfect crystal, for its lattice, in the DFT code (1 atoms): 5 s on 16 vCPUs (AMD EPYC).", "PBEsol single point, with a search for lower electronic states, in the DFT code, 5 runs (164 to 165 atoms): 31 to 37 s each on one H100.", "RPBE stresses of the perfect crystal, for its lattice, in the DFT code (1 atoms): 4 s on 16 vCPUs (AMD EPYC).", "RPBE single point, with a search for lower electronic states, in the DFT code, 5 runs (164 to 165 atoms): 32 to 41 s each on one H100.", "r²SCAN single point, with a search for lower electronic states, in the DFT code, 2 runs (128 to 164 atoms): 310 to 2,002 s each on 16 vCPUs (AMD EPYC).", "PBEsol single point, with a search for lower electronic states, in the DFT code, 2 runs (128 to 164 atoms): 219 to 1,659 s each on 16 vCPUs (AMD EPYC, Intel Xeon).", "RPBE single point, with a search for lower electronic states, in the DFT code, 2 runs (128 to 164 atoms): 174 to 883 s each on 16 vCPUs (AMD EPYC).", "search for forms and paths on the learned potential PET-MAD, 8 runs (127 to 129 atoms): 2 to 855 s each on 8 vCPUs (AMD EPYC, Intel Xeon).", "r²SCAN relaxations of forms, paths and saddles in the DFT code, 5 runs (128 to 129 atoms): 167 to 775 s each on 16 vCPUs (AMD EPYC).", "r²SCAN single point, with a search for lower electronic states, in the DFT code, 3 runs (128 to 129 atoms): 37 to 40 s each on one H200.", "PBEsol single point, with a search for lower electronic states, in the DFT code, 3 runs (128 to 129 atoms): 29 to 32 s each on one H200.", "RPBE single point, with a search for lower electronic states, in the DFT code, 3 runs (128 to 129 atoms): 16 to 25 s each on one H200.", "r²SCAN relaxations of forms, paths and saddles in the DFT code, in which at least one calculation stopped for want of memory, 5 runs: 123 to 433 s each on 8 vCPUs (AMD EPYC).", "r²SCAN relaxations of forms, paths and saddles in the DFT code (129 atoms): 398 s on 32 vCPUs (AMD EPYC)."]}